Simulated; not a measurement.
{"material": "I-42d AgAlS₂(103) on Pnma GeS(001)", "family": "junctions of semiconductors and insulators", "design": {"substrate": "GeS", "film": "AgAlS2", "fit": 1}, "method": "One abrupt interface between two stoichiometric slabs in vacuum, at 0 K, with the film strained to the substrate. Indices are on the axes of each space group's standard setting. Each crystal was relaxed beforehand in r²SCAN+rVV10 in VASP. The learned potential PET-MAD ranked its faces and endings, and with D3 chose the arrangement, and but for magnetic metals and some other magnets set the film's thinning and inner displacements and each slab's far face, which DFT holds as they are. r²SCAN+rVV10 in our DFT code (PAW, 480 eV, dipole correction) relaxed up to 6 Å on each side of the interface, and the same atoms of each slab alone, for up to three pairs of endings. The values are those of the pair with the highest work of separation less the cost of its two cuts, which is the potential's less what the bare slabs gain in DFT. Band edges are those of the unstrained bulk crystals in HSE06, plus any spin–orbit shift from r²SCAN in VASP, lined up by the atoms' potentials in each slab's middle, and followed to the interface along any field there.", "check_against_measurements": {"summary": "The valence offsets were compared with published measurements on 103 pairs, whatever face was measured, and the conduction offsets on 40, many of them derived from measured gaps. They were 0.91 and 0.93 eV off (root mean square). Half of the valence offsets were within 0.38 eV, but 19 missed by over 1 eV, and the worst by 3.9 eV. Sorted afterwards, those with a face that is said to be made neutral by a partly filled plane, or with a warning of a field, did no better than predicting no change, and those with a gap of over 6 eV were about 1.2 eV off. The work and the dipole are unchecked. About a fifth of the library was added after this comparison: most of its magnets, ordered alloys and semimetals, every crystal of over 24 atoms, and those with Pr, Nd or a noble gas.", "properties": {"valence offset": {"bar": "missed, with a mean error in a change of 0.92 eV, against a bar of 0.35 and 1.76 for predicting no change", "least_change_taken_as_resolved": "0.95 eV"}, "conduction offset": {"bar": "missed, with a mean error in a change of 0.70 eV, against a bar of 0.35 and 1.42 for predicting no change", "least_change_taken_as_resolved": "0.95 eV"}}}, "known_limit": "Our DFT code often warns that a k-mesh, which is shifted off Γ, lacks the crystal's symmetry. For 107 bulk crystals with that warning, the HSE06 gaps were within 0.1 eV of VASP's. Its effect on the slabs is untested.", "warnings": ["Nothing tests how far the two crystals would react in time, or whether this interface could be grown. Other faces, endings or oxygen contents can give very different values."], "caution": "Some of these results are doubtful; see the notes after them.", "substrate": {"formula": "GeS", "space_group": "Pnma", "lattice_lengths_A": [10.519, 3.602, 4.409], "face": "(001)", "cells_in_the_ending": 1, "outer_planes_before_relaxing": "Ge, S₂ at 1.6 Å, Ge at 2.2 Å", "on_the_relaxed_bare_face": "each element's outermost atom lies at a depth of 0.0 Å for Ge and 1.2 Å for S", "hse06_gap_eV": 1.69, "r2scan_rvv10_gap_without_spin_orbit_coupling_eV": 1.3, "spin_orbit_coupling_included": true, "bare_ionisation_energy_eV": 5.12, "bare_electron_affinity_eV": 3.43}, "film": {"formula": "AgAlS2", "space_group": "I-42d", "lattice_lengths_A": [5.707, 5.707, 10.278], "face": "(103)", "cells_in_the_ending": 1, "outer_planes_before_relaxing": "S, Al at 0.5 Å, S at 0.9 Å, Al at 1.2 Å", "on_the_relaxed_bare_face": "each element's outermost atom lies at a depth of 0.0 Å for S, 1.3 Å for Al and 2.0 Å for Ag", "note": "The lattice lengths are the unstrained crystal's, and the bare levels the strained film's.", "hse06_gap_eV": 3.19, "r2scan_rvv10_gap_without_spin_orbit_coupling_eV": 2.51, "spin_orbit_coupling_included": true, "bare_ionisation_energy_eV": 7.61, "bare_electron_affinity_eV": 4.42}, "fit": "2 cells of AgAlS₂(103) on 3 of GeS(001), with [3-1-1] along [010], in 113.7 Å² and 232 atoms; the film is strained by +4.3% and −4.4% in the plane and +0.5% along its normal", "values": {"valence_offset_eV": -1.55, "conduction_offset_eV": -0.05, "work_of_separation_J_per_m2": 0.49, "shortest_distance_across_A": 2.24, "interface_dipole_eV": 0.94, "alignment": "between types I and II, as the two conduction edges are nearly level"}, "standard_errors": {}, "definitions": {"valence_offset_eV": "The film's valence edge less the substrate's.", "conduction_offset_eV": "The film's conduction edge less the substrate's.", "work_of_separation_J_per_m2": "The energy to part the interface into two relaxed slabs, with the film still strained.", "shortest_distance_across_A": "The shortest distance between an atom of the substrate and one of the film.", "interface_dipole_eV": "How far joining raises the film's levels against the substrate's, from where a common vacuum level puts them."}, "search": ["the learned potential PET-MAD, with D3's dispersion, relaxed 32 placings of 2 pairs of endings, and has a work of separation of 0.49 J/m² for this one", "GeS ends, before relaxing and in one cell of its face, in Ge, S₂ at 1.6 Å, Ge at 2.2 Å", "AgAlS₂ ends, before relaxing and in one cell of its face, in S, Al at 0.5 Å, S at 0.9 Å, Al at 1.2 Å"], "other_endings": ["in the same DFT with AgAlS₂ ending in Ag, S at 0.4 Å, AgS at 0.9 Å, Al at 1.5 Å, which ranks 0.06 J/m² behind: valence offset −1.08 eV, conduction offset +0.42 eV, dipole +0.88 eV and work of separation 0.46 J/m², with a bare ionisation energy of 7.08 eV for AgAlS₂ and S–Ge nearest across (its joined cell's furthest atom, of Ag, moved 2.98 Å; less sure, for a rearranged joined cell and the start of a reaction or of mixing)"], "bonding": "shortest distance across 2.24 Å (Al–S, the film's atom first); contacts within 1.17 times their covalent radii and 0.7 Å of both atoms' shortest: Al–S 1.8 per nm² at 2.24–2.27 Å, S–Ge 1.8 per nm² at 2.38–2.54 Å, Al–Ge 0.9 per nm² at 2.60 Å, Ag–Ge 0.9 per nm² at 2.75 Å", "structure": {"cell_A": [[-10.806, 0.0, 0.0], [-3.602, -10.519, 0.0], [0.0, 0.0, 57.6]], "symbols": "Ge S S Ge Ge S S Ge Ge S S Ge Ge S S Ge Ge S S Ge Ge S S Ge Ge S S Ge Ge S S Ge Ge S S Ge Ge S S Ge Ge S S Ge Ge S S Ge Ge S S Ge Ge S S Ge Ge S S Ge Ge S S Ge Ge S S Ge Ge S S Ge Ge S S Ge Ge S S Ge Ge S S Ge Ge S S Ge Ge S S Ge Ge S S Ge Ge S S Ge Ge S S Ge Ge S S Ge Ge S S Ge Ge S S Ge Ge S S Ge Ag S Ag S Al S Al S Ag S Ag S Al S Al S Ag S Ag S Al S Al S Ag S Ag S Al S Al S Ag S Ag S Al S Al S Ag S Ag S Al S Al S Ag S Ag S Al S Al S Ag S Ag S Al S Al S Ag S Ag S Al S Al S Ag S Ag S Al S Al S Ag S Ag S Al S Al S Ag S Ag S Al S Al S Ag S Ag S Al S Al S Ag S Ag S Al S Al S", "substrate_atoms": 120, "positions_from_the_learned_potential_A": [[-8.1, -10.05, 6.95], [-9.9, -9.04, 8.22], [-8.1, -1.59, 8.23], [-9.91, -6.6, 8.7], [-9.9, -1.27, 9.82], [-8.11, -6.89, 10.28], [-9.9, -3.63, 10.41], [-8.1, -9.26, 11.01], [-8.1, -3.94, 12.0], [-9.9, -8.91, 12.6], [-8.1, -1.59, 12.71], [-9.91, -6.56, 13.26], [-9.91, -1.3, 14.3], [-8.1, -6.85, 14.85], [-9.91, -3.66, 14.91], [-8.1, -9.22, 15.46], [-8.1, -3.96, 16.51], [-9.91, -8.92, 17.06], [-8.1, -1.59, 17.12], [-9.91, -6.56, 17.66], [-9.91, -1.3, 18.71], [-8.1, -6.85, 19.26], [-9.91, -3.66, 19.32], [-8.1, -9.22, 19.87], [-8.1, -3.96, 20.92], [-9.91, -8.92, 21.46], [-8.1, -1.59, 21.53], [-9.91, -6.56, 22.07], [-9.91, -1.3, 23.12], [-8.1, -6.84, 23.69], [-9.97, -3.62, 23.74], [-8.03, -9.18, 24.32], [-8.19, -3.94, 25.37], [-9.88, -9.06, 25.86], [-8.12, -1.57, 25.96], [-10.24, -7.1, 27.14], [-9.9, -0.46, 27.25], [-8.06, -7.21, 28.11], [-9.83, -4.13, 29.19], [-7.98, -5.47, 29.69], [-4.5, -10.05, 6.95], [-6.3, -9.04, 8.22], [-4.5, -1.59, 8.23], [-6.31, -6.6, 8.7], [-6.3, -1.27, 9.82], [-4.5, -6.89, 10.28], [-6.3, -3.63, 10.41], [-4.5, -9.26, 11.01], [-4.5, -3.94, 12.0], [-6.3, -8.91, 12.6], [-4.5, -1.59, 12.71], [-6.3, -6.56, 13.26], [-6.3, -1.3, 14.3], [-4.5, -6.85, 14.85], [-6.3, -3.66, 14.91], [-4.5, -9.22, 15.46], [-4.5, -3.96, 16.51], [-6.3, -8.92, 17.06], [-4.5, -1.59, 17.12], [-6.3, -6.56, 17.66], [-6.3, -1.3, 18.71], [-4.5, -6.85, 19.26], [-6.3, -3.66, 19.32], [-4.5, -9.22, 19.87], [-4.5, -3.96, 20.92], [-6.3, -8.92, 21.46], [-4.5, -1.59, 21.53], [-6.3, -6.56, 22.07], [-6.3, -1.3, 23.12], [-4.5, -6.86, 23.66], [-6.34, -3.67, 23.82], [-4.49, -9.24, 24.28], [-4.51, -3.94, 25.39], [-6.22, -8.91, 25.94], [-4.53, -1.58, 25.93], [-6.26, -6.53, 26.57], [-6.35, -1.36, 27.57], [-4.76, -6.67, 28.53], [-6.48, -3.77, 27.87], [-4.86, -4.48, 29.27], [-11.7, -10.05, 6.95], [-13.5, -9.04, 8.22], [-0.9, -1.59, 8.23], [-2.7, -6.6, 8.7], [-2.7, -1.27, 9.82], [-11.71, -6.89, 10.28], [-2.7, -3.63, 10.41], [-11.7, -9.26, 11.01], [-11.7, -3.94, 12.0], [-13.5, -8.91, 12.6], [-0.9, -1.59, 12.71], [-2.7, -6.56, 13.26], [-2.7, -1.3, 14.3], [-11.71, -6.85, 14.85], [-2.7, -3.66, 14.91], [-11.71, -9.22, 15.46], [-11.71, -3.96, 16.51], [-13.51, -8.92, 17.06], [-0.9, -1.59, 17.12], [-2.7, -6.56, 17.66], [-2.7, -1.3, 18.71], [-11.71, -6.85, 19.26], [-2.7, -3.66, 19.32], [-11.71, -9.22, 19.87], [-11.71, -3.96, 20.92], [-13.51, -8.92, 21.46], [-0.9, -1.59, 21.53], [-2.7, -6.56, 22.07], [-2.7, -1.3, 23.12], [-11.7, -6.86, 23.68], [-2.68, -3.64, 23.77], [-11.7, -9.24, 24.25], [-11.72, -3.92, 25.39], [-13.5, -8.9, 25.83], [-0.97, -1.56, 26.07], [-13.01, -6.53, 28.23], [-2.82, -1.11, 27.54], [-11.52, -8.6, 28.75], [-2.89, -3.52, 28.32], [-1.35, -3.32, 30.2], [-8.01, -2.88, 50.03], [-8.76, -0.75, 50.65], [-10.95, -1.52, 49.69], [-4.02, -5.39, 50.05], [-5.67, -6.0, 48.87], [-7.6, -4.9, 48.88], [-9.89, -5.41, 48.66], [-11.06, -3.55, 48.08], [-2.69, -4.52, 48.04], [-5.85, -7.66, 47.4], [-6.45, -3.32, 47.11], [-8.2, -1.49, 46.81], [-10.24, -2.38, 46.34], [-2.75, -6.02, 45.93], [-4.89, -6.68, 45.59], [-6.16, -4.89, 45.09], [-8.59, -5.71, 44.91], [-10.01, -3.65, 44.49], [-12.34, -4.63, 44.13], [-5.09, -8.08, 43.87], [-5.34, -3.67, 43.38], [-6.89, -2.08, 42.97], [-9.06, -2.7, 42.67], [-10.31, -0.92, 42.14], [-3.73, -7.0, 41.96], [-5.15, -4.94, 41.53], [-7.49, -5.92, 41.18], [-9.24, -4.11, 40.92], [-11.29, -4.96, 40.43], [-3.83, -8.63, 40.02], [-4.2, -3.99, 39.71], [-7.26, -7.47, 39.19], [-7.88, -3.03, 39.01], [-9.3, -0.97, 38.58], [-0.83, -1.95, 38.23], [-4.39, -5.4, 37.97], [-6.44, -6.25, 37.48], [-7.98, -4.66, 37.07], [-10.15, -5.28, 36.76], [-11.41, -3.5, 36.24], [-2.98, -4.38, 36.1], [-6.18, -7.53, 35.64], [-6.73, -3.2, 35.32], [-8.54, -1.44, 35.04], [-10.59, -2.28, 34.53], [-3.1, -5.99, 34.14], [-5.25, -6.59, 33.77], [-6.47, -4.75, 33.3], [-8.81, -5.74, 33.26], [-10.22, -3.62, 32.77], [-1.89, -4.37, 32.63], [-5.62, -7.96, 32.02], [-5.67, -3.56, 31.54], [-7.22, -2.01, 30.97], [-9.39, -2.61, 30.83], [-10.93, -1.11, 30.21], [-9.81, -8.14, 50.03], [-10.56, -6.01, 50.65], [-12.75, -6.78, 49.69], [-2.22, -0.13, 50.05], [-3.87, -0.74, 48.87], [-9.4, -10.16, 48.88], [-8.08, -0.15, 48.66], [-12.86, -8.81, 48.08], [-4.49, -9.78, 48.04], [-4.05, -2.4, 47.4], [-8.26, -8.58, 47.11], [-10.0, -6.75, 46.81], [-12.04, -7.64, 46.34], [-0.95, -0.76, 45.93], [-3.09, -1.42, 45.59], [-7.96, -10.15, 45.09], [-6.78, -0.46, 44.91], [-11.81, -8.91, 44.49], [-14.14, -9.89, 44.13], [-3.29, -2.82, 43.87], [-7.14, -8.93, 43.38], [-8.69, -7.34, 42.97], [-10.86, -7.96, 42.67], [-12.11, -6.18, 42.14], [-1.93, -1.74, 41.96], [-6.95, -10.2, 41.53], [-5.68, -0.66, 41.18], [-11.04, -9.37, 40.92], [-13.09, -10.22, 40.43], [-2.03, -3.37, 40.02], [-6.0, -9.25, 39.71], [-5.46, -2.21, 39.19], [-9.68, -8.29, 39.01], [-11.1, -6.23, 38.58], [-2.63, -7.21, 38.23], [-2.59, -0.14, 37.97], [-4.64, -0.99, 37.48], [-9.79, -9.92, 37.07], [-8.35, -0.02, 36.76], [-13.21, -8.76, 36.24], [-4.77, -9.65, 36.1], [-4.39, -2.29, 35.66], [-8.51, -8.41, 35.21], [-10.39, -6.73, 35.03], [-12.41, -7.64, 34.46], [-1.32, -0.68, 34.11], [-3.48, -1.31, 33.83], [-8.53, -10.15, 33.35], [-7.32, -0.55, 33.0], [-12.31, -8.95, 32.61], [-3.91, -9.94, 32.04], [-3.68, -2.59, 32.01], [-7.76, -8.33, 32.39], [-9.28, -7.21, 31.23], [-11.51, -7.77, 30.84], [-2.15, -6.11, 30.55]], "relaxed_positions_A": [[-8.1, -10.05, 6.95], [-9.9, -9.04, 8.22], [-8.1, -1.59, 8.23], [-9.91, -6.6, 8.7], [-9.9, -1.27, 9.82], [-8.11, -6.89, 10.28], [-9.9, -3.63, 10.41], [-8.1, -9.26, 11.01], [-8.1, -3.94, 12.0], [-9.9, -8.91, 12.6], [-8.1, -1.59, 12.71], [-9.91, -6.56, 13.26], [-9.91, -1.3, 14.3], [-8.1, -6.85, 14.85], [-9.91, -3.66, 14.91], [-8.1, -9.22, 15.46], [-8.1, -3.96, 16.51], [-9.91, -8.92, 17.06], [-8.1, -1.59, 17.12], [-9.91, -6.56, 17.66], [-9.91, -1.3, 18.71], [-8.1, -6.85, 19.26], [-9.91, -3.66, 19.32], [-8.1, -9.22, 19.87], [-8.1, -3.96, 20.92], [-9.91, -8.92, 21.46], [-8.1, -1.59, 21.53], [-9.91, -6.56, 22.07], [-9.91, -1.3, 23.12], [-8.11, -6.84, 23.68], [-9.96, -3.64, 23.73], [-8.03, -9.17, 24.3], [-8.19, -3.96, 25.35], [-9.88, -9.04, 25.85], [-8.11, -1.56, 25.88], [-10.24, -7.1, 27.15], [-9.87, -0.48, 27.2], [-8.06, -7.18, 28.1], [-9.82, -4.08, 29.16], [-7.94, -5.39, 29.62], [-4.5, -10.05, 6.95], [-6.3, -9.04, 8.22], [-4.5, -1.59, 8.23], [-6.31, -6.6, 8.7], [-6.3, -1.27, 9.82], [-4.5, -6.89, 10.28], [-6.3, -3.63, 10.41], [-4.5, -9.26, 11.01], [-4.5, -3.94, 12.0], [-6.3, -8.91, 12.6], [-4.5, -1.59, 12.71], [-6.3, -6.56, 13.26], [-6.3, -1.3, 14.3], [-4.5, -6.85, 14.85], [-6.3, -3.66, 14.91], [-4.5, -9.22, 15.46], [-4.5, -3.96, 16.51], [-6.3, -8.92, 17.06], [-4.5, -1.59, 17.12], [-6.3, -6.56, 17.66], [-6.3, -1.3, 18.71], [-4.5, -6.85, 19.26], [-6.3, -3.66, 19.32], [-4.5, -9.22, 19.87], [-4.5, -3.96, 20.92], [-6.3, -8.92, 21.46], [-4.5, -1.59, 21.53], [-6.3, -6.56, 22.07], [-6.3, -1.3, 23.12], [-4.49, -6.87, 23.66], [-6.33, -3.69, 23.8], [-4.48, -9.23, 24.27], [-4.5, -3.97, 25.37], [-6.23, -8.89, 25.93], [-4.53, -1.58, 25.88], [-6.28, -6.52, 26.53], [-6.35, -1.37, 27.51], [-4.77, -6.67, 28.49], [-6.49, -3.81, 27.81], [-4.84, -4.48, 29.21], [-11.7, -10.05, 6.95], [-13.5, -9.04, 8.22], [-0.9, -1.59, 8.23], [-2.7, -6.6, 8.7], [-2.7, -1.27, 9.82], [-11.71, -6.89, 10.28], [-2.7, -3.63, 10.41], [-11.7, -9.26, 11.01], [-11.7, -3.94, 12.0], [-13.5, -8.91, 12.6], [-0.9, -1.59, 12.71], [-2.7, -6.56, 13.26], [-2.7, -1.3, 14.3], [-11.71, -6.85, 14.85], [-2.7, -3.66, 14.91], [-11.71, -9.22, 15.46], [-11.71, -3.96, 16.51], [-13.51, -8.92, 17.06], [-0.9, -1.59, 17.12], [-2.7, -6.56, 17.66], [-2.7, -1.3, 18.71], [-11.71, -6.85, 19.26], [-2.7, -3.66, 19.32], [-11.71, -9.22, 19.87], [-11.71, -3.96, 20.92], [-13.51, -8.92, 21.46], [-0.9, -1.59, 21.53], [-2.7, -6.56, 22.07], [-2.7, -1.3, 23.12], [-11.7, -6.86, 23.68], [-2.69, -3.66, 23.75], [-11.7, -9.22, 24.24], [-11.72, -3.93, 25.37], [-13.49, -8.89, 25.83], [-0.96, -1.53, 26.02], [-13.03, -6.57, 28.2], [-2.82, -1.11, 27.48], [-11.51, -8.61, 28.75], [-2.89, -3.55, 28.26], [-1.37, -3.3, 30.17], [-8.01, -2.88, 50.01], [-8.77, -0.75, 50.64], [-10.96, -1.52, 49.68], [-4.03, -5.39, 50.03], [-5.68, -6.0, 48.85], [-7.61, -4.9, 48.86], [-9.89, -5.41, 48.64], [-11.06, -3.55, 48.06], [-2.7, -4.52, 48.02], [-5.85, -7.66, 47.38], [-6.46, -3.32, 47.09], [-8.2, -1.49, 46.79], [-10.24, -2.38, 46.32], [-2.76, -6.02, 45.91], [-4.9, -6.68, 45.57], [-6.17, -4.89, 45.07], [-8.59, -5.71, 44.89], [-10.01, -3.65, 44.47], [-12.35, -4.63, 44.11], [-5.1, -8.08, 43.85], [-5.35, -3.67, 43.37], [-6.89, -2.08, 42.96], [-9.06, -2.7, 42.65], [-10.32, -0.92, 42.12], [-3.74, -7.0, 41.94], [-5.16, -4.94, 41.52], [-7.49, -5.92, 41.16], [-9.25, -4.11, 40.9], [-11.3, -4.96, 40.41], [-3.84, -8.63, 40.0], [-4.21, -3.99, 39.7], [-7.26, -7.47, 39.17], [-7.89, -3.03, 38.99], [-9.31, -0.97, 38.56], [-0.84, -1.95, 38.21], [-4.39, -5.4, 37.95], [-6.44, -6.25, 37.46], [-7.99, -4.66, 37.05], [-10.16, -5.28, 36.74], [-11.41, -3.5, 36.22], [-2.98, -4.39, 36.05], [-6.21, -7.52, 35.61], [-6.73, -3.19, 35.28], [-8.55, -1.44, 35.02], [-10.6, -2.27, 34.51], [-3.13, -6.02, 34.11], [-5.28, -6.61, 33.74], [-6.46, -4.75, 33.27], [-8.81, -5.67, 33.24], [-10.22, -3.59, 32.74], [-1.86, -4.38, 32.64], [-5.62, -7.97, 31.97], [-5.68, -3.56, 31.49], [-7.22, -1.99, 30.94], [-9.39, -2.56, 30.79], [-10.95, -1.08, 30.19], [-9.81, -8.14, 50.01], [-10.57, -6.01, 50.64], [-12.76, -6.78, 49.68], [-2.23, -0.13, 50.03], [-3.88, -0.74, 48.85], [-9.41, -10.16, 48.86], [-8.09, -0.15, 48.64], [-12.86, -8.81, 48.06], [-4.5, -9.77, 48.02], [-4.05, -2.4, 47.38], [-8.26, -8.58, 47.09], [-10.0, -6.75, 46.79], [-12.04, -7.64, 46.32], [-0.95, -0.76, 45.91], [-3.1, -1.42, 45.57], [-7.97, -10.15, 45.07], [-6.79, -0.46, 44.89], [-11.81, -8.91, 44.47], [-14.15, -9.89, 44.11], [-3.3, -2.82, 43.85], [-7.15, -8.93, 43.37], [-8.7, -7.34, 42.96], [-10.86, -7.96, 42.65], [-12.12, -6.18, 42.12], [-1.94, -1.74, 41.94], [-6.96, -10.2, 41.52], [-5.69, -0.66, 41.16], [-11.05, -9.37, 40.9], [-13.1, -10.22, 40.41], [-2.04, -3.37, 40.0], [-6.01, -9.25, 39.7], [-5.46, -2.21, 39.17], [-9.69, -8.29, 38.99], [-11.11, -6.23, 38.56], [-2.64, -7.21, 38.21], [-2.59, -0.14, 37.95], [-4.64, -0.99, 37.46], [-9.79, -9.92, 37.05], [-8.36, -0.02, 36.74], [-13.21, -8.76, 36.22], [-4.79, -9.63, 36.07], [-4.39, -2.28, 35.63], [-8.54, -8.44, 35.27], [-10.39, -6.71, 35.0], [-12.41, -7.64, 34.44], [-1.33, -0.67, 34.07], [-3.48, -1.31, 33.8], [-8.51, -10.11, 33.34], [-7.29, -0.56, 32.99], [-12.28, -8.95, 32.6], [-3.84, -9.9, 32.03], [-3.69, -2.6, 32.0], [-7.75, -8.39, 32.23], [-9.28, -7.16, 31.23], [-11.5, -7.76, 30.82], [-2.16, -6.12, 30.54]], "largest_force_eV_per_A": 0.027}, "notes_on_the_results": {"warnings": ["The joined cell has rearranged, moving an atom of S in GeS by 1.9 Å, and another search could end elsewhere."]}, "run_times": ["structure search with the learned potential PET-MAD and D3 (232 atoms): 481 s on 16 vCPUs (AMD EPYC).", "r²SCAN+rVV10 potentials and edges of a bulk crystal in our DFT code, 2 runs (8 atoms): 5 to 6 s each on 16 vCPUs (AMD EPYC, Intel Xeon).", "HSE06 band edges of a bulk crystal in our DFT code, 2 runs (8 atoms): 6 to 9 s each on 16 vCPUs (AMD EPYC).", "r²SCAN+rVV10 relaxation of a slab in our DFT code, 5 runs (112 to 232 atoms): 109 to 671 s each on 16 vCPUs (AMD EPYC).", "r²SCAN+rVV10 single point of a slab in our DFT code, 5 runs (112 to 232 atoms): 37 to 327 s each on 16 vCPUs (AMD EPYC)."]}